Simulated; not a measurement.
{"formula": "RaCoCm2S5", "space_group": "I4/mcm", "property": "altermagnetism and spin splitting", "method": {"name": "r²SCAN", "program": "dft", "known_error": "Its classing of a given order agreed with a second analysis for all 137 antiferromagnets in our tests, so it is as sure as the calculated order and structure."}, "notes": ["The values leave out spin–orbit coupling.", "The remaining notes are on the crystal's structure and ground state.", "Nearly all the compounds of Cm and Ra from which the hull is built are copies of like elements' compounds, so a missing competing phase is likelier than usual.", "r²SCAN can choose the wrong magnetic order, or give one to a crystal that really has none."], "caution": "The crystal's structure or ground state is in some doubt; see the notes after the results.", "values": {"is_altermagnet": false, "largest_spin_moment_within_a_sphere_μB": 6.71, "best_other_order_less_best_altermagnet_meV_per_magnetic_atom": -7.6}, "structure": {"cell": {"a": 7.821, "c": 13.601}, "sites": [["Ra", "4a", 0, 0, 0.25], ["Co", "4b", 0, 0.5, 0.25], ["Cm", "8h", 0.1632, 0.6632, 0], ["S", "4c", 0, 0, 0], ["S", "16l", 0.1449, 0.6449, 0.3675]], "relaxed_in": "r²SCAN", "starting_structure": "a guess, made by putting other elements into another crystal's structure, with its cell estimated from like compounds, by learned potentials and a fit to DFT's volumes"}, "ground_state": {"method": "r²SCAN", "program": "dft", "energy_above_hull_meV_per_atom": 12, "magnetic_order": "antiferromagnetic"}, "notes_on_the_results": {"notes": ["In the calculated order, spins are parallel out to 3.61 Å, and opposed in all of the Cm–Co pairs at 3.85 Å and in all of the Cm–Cm pairs at 4.14 Å. The real crystal's pattern can be another.", "It isn't an altermagnet, since a translation takes one spin's atoms to the other's, which makes the two spins' bands the same at every k-point. Of the orders that were searched, the best altermagnet lies 7.6 meV per Co or Cm atom higher. That compares the best order of each sort on the structure and k-points of the search's rougher runs, and so leaves out what each gains by relaxing.", "The remaining notes are on the crystal's structure and ground state.", "The ground state's band edges weren't searched for again with spin–orbit coupling, so its gap with that may be too wide.", "Without a U, the gap in r²SCAN of a compound with moments on an open d shell can be several times too narrow."]}}